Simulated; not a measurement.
{"series": "Ordered monolayers: R = 12,12,12-trifluorododecyl; bare Ru(0001); 3.17 molecules per nm²", "what_changes": "the head", "about": "These values are gathered from the members' own records, and the series may have further members that aren't given here. A pair of members is compared in the methods that have both. The methods disagree on it if two put it in opposite orders, each by more than any stated margin, and it's otherwise too close to tell if one is within that margin. Signs are counted likewise. A percentage is null where the mean size is within the margin. Agreement between methods doesn't show that they're right.", "quantities": [{"quantity": "the energy of the equation, per molecule, in eV", "methods_and_checks": ["Plane-wave PAW DFT in VASP 6.6.1, at 0 K with no vibrations. rev-vdW-DF2 relaxed the structures, and r²SCAN+rVV10, optB88-vdW and BEEF-vdW are single points on those. These calculations missed our marks against measured monolayers, as their changes of work function are off by 69 to 87%, mostly too negative, and their energies are unchecked. A second, harder search of 55 random layers found a packing over 0.1 eV lower for 3 of them, by up to 0.3 eV (16%). It moved their changes of work function, which depend strongly on the packing, by about 0.14 eV (12%) on average, and by up to 1.6 eV."], "members": [{"member": "R–COOH → RCOO* + ½ H₂", "rev-vdW-DF2": -2.24, "r²SCAN+rVV10": -2.45, "optB88-vdW": -2.72, "BEEF-vdW": -1.81}, {"member": "R–PO(OH)₂ → RPO₃H* + ½ H₂", "rev-vdW-DF2": -2.94, "r²SCAN+rVV10": -3.24, "optB88-vdW": -3.41, "BEEF-vdW": -2.37}, {"member": "R–SH → RS* + ½ H₂", "rev-vdW-DF2": -3.2, "r²SCAN+rVV10": -3.41, "optB88-vdW": -3.52, "BEEF-vdW": -2.49}], "agreement": {"margin": 0.1, "all methods": {"on_each_member's_sign": {"agree": 3, "disagree": 0}, "on_each_pair's_order": {"agree": 3, "disagree": 0}}, "r²SCAN+rVV10 against rev-vdW-DF2": {"on_each_member's_sign": {"agree": 3, "disagree": 0}, "on_each_pair's_order": {"agree": 3, "disagree": 0}, "mean_difference": -0.24, "mean_absolute_difference_as_percent_of_the_mean_size": 8.6, "mean_absolute_difference_in_changes_between_members_as_percent_of_their_mean_size": 9.4}, "optB88-vdW against rev-vdW-DF2": {"on_each_member's_sign": {"agree": 3, "disagree": 0}, "on_each_pair's_order": {"agree": 3, "disagree": 0}, "mean_difference": -0.423, "mean_absolute_difference_as_percent_of_the_mean_size": 15.2, "mean_absolute_difference_in_changes_between_members_as_percent_of_their_mean_size": 16.7}, "BEEF-vdW against rev-vdW-DF2": {"on_each_member's_sign": {"agree": 3, "disagree": 0}, "on_each_pair's_order": {"agree": 3, "disagree": 0}, "mean_difference": 0.57, "mean_absolute_difference_as_percent_of_the_mean_size": 20.4, "mean_absolute_difference_in_changes_between_members_as_percent_of_their_mean_size": 29.2}}}, {"quantity": "the change of work function, in eV", "methods_and_checks": ["Plane-wave PAW DFT in VASP 6.6.1, at 0 K with no vibrations. rev-vdW-DF2 relaxed the structures, and r²SCAN+rVV10, optB88-vdW and BEEF-vdW are single points on those. These calculations missed our marks against measured monolayers, as their changes of work function are off by 69 to 87%, mostly too negative, and their energies are unchecked. A second, harder search of 55 random layers found a packing over 0.1 eV lower for 3 of them, by up to 0.3 eV (16%). It moved their changes of work function, which depend strongly on the packing, by about 0.14 eV (12%) on average, and by up to 1.6 eV."], "members": [{"member": "R–COOH → RCOO* + ½ H₂", "rev-vdW-DF2": -0.21, "r²SCAN+rVV10": -0.21, "optB88-vdW": -0.16, "BEEF-vdW": -0.05}, {"member": "R–PO(OH)₂ → RPO₃H* + ½ H₂", "rev-vdW-DF2": -1.58, "r²SCAN+rVV10": -1.57, "optB88-vdW": -1.54, "BEEF-vdW": -1.39}, {"member": "R–SH → RS* + ½ H₂", "rev-vdW-DF2": -0.28, "r²SCAN+rVV10": -0.27, "optB88-vdW": -0.24, "BEEF-vdW": -0.11}], "agreement": {"margin": 0.3, "all methods": {"on_each_member's_sign": {"agree": 1, "disagree": 0, "too_close_to_tell": 2}, "on_each_pair's_order": {"agree": 2, "disagree": 0, "too_close_to_tell": 1}}, "r²SCAN+rVV10 against rev-vdW-DF2": {"on_each_member's_sign": {"agree": 1, "disagree": 0, "too_close_to_tell": 2}, "on_each_pair's_order": {"agree": 2, "disagree": 0, "too_close_to_tell": 1}, "mean_difference": 0.00667, "mean_absolute_difference_as_percent_of_the_mean_size": 1.0, "mean_absolute_difference_in_changes_between_members_as_percent_of_their_mean_size": 0.7}, "optB88-vdW against rev-vdW-DF2": {"on_each_member's_sign": {"agree": 1, "disagree": 0, "too_close_to_tell": 2}, "on_each_pair's_order": {"agree": 2, "disagree": 0, "too_close_to_tell": 1}, "mean_difference": 0.0433, "mean_absolute_difference_as_percent_of_the_mean_size": 6.3, "mean_absolute_difference_in_changes_between_members_as_percent_of_their_mean_size": 0.7}, "BEEF-vdW against rev-vdW-DF2": {"on_each_member's_sign": {"agree": 1, "disagree": 0, "too_close_to_tell": 2}, "on_each_pair's_order": {"agree": 2, "disagree": 0, "too_close_to_tell": 1}, "mean_difference": 0.173, "mean_absolute_difference_as_percent_of_the_mean_size": 25.1, "mean_absolute_difference_in_changes_between_members_as_percent_of_their_mean_size": 2.2}}}]}